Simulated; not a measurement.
{"material": "amorphous Si₈₃La₁₇ oxynitride with 20% N", "family": "silicate, aluminate and oxynitride glasses", "design": {"Al": 0, "Mg": 0, "Sr": 0, "La": 17, "Y": 0, "Sc": 0, "Ta": 0, "Ti": 0, "nitrogen": 20}, "nominal_atomic_percent": {"Si": 30.28, "La": 6.2, "O": 50.81, "N": 12.7}, "method": "One small cell of this glass, which a learned potential quenched from the melt. r²SCAN in the DFT code relaxed the atoms without spin, in a cell whose volume the potential had set, and HSE06 was run on the result. A gap lies between a cell's highest filled and lowest empty levels at Γ, so tail and defect states count. The formation energy is from the elements' crystals and O₂ and N₂ molecules, with no correction. The quench is many orders of magnitude faster than any real melt's, and the glass has no hydrogen or pores, so a deposited film may be denser or lighter. This composition may crystallise, unmix or lose nitrogen when it is really melted.", "check_against_measurements": "None of these values has been checked against measurements.", "atoms_in_the_cell": {"La": 5, "N": 11, "O": 41, "Si": 25}, "shows_crystalline_order": false, "formation_energy_ev_per_atom": -2.575, "r2scan_gap_ev": 3.852, "hse06_gap_ev": 5.036, "relaxation": {"converged": true, "steps": 9, "energy_change_ev": -0.139, "largest_force_left_ev_per_angstrom": 0.035}, "structure_from_the_learned_potential": {"cubic_cell_side_angstrom": 10.489, "positions_angstrom": {"La": [[10.338, 2.672, 5.066], [6.882, 7.975, 4.076], [1.134, 9.28, 9.836], [7.937, 10.054, 9.661], [4.458, 9.406, 7.762]], "N": [[4.605, 6.662, 8.139], [4.832, 2.561, 9.701], [2.162, 2.857, 6.062], [6.401, 3.669, 1.604], [4.697, 4.123, 7.032], [9.91, 9.282, 7.645], [7.729, 9.518, 1.933], [3.627, 4.678, 4.378], [1.776, 7.671, 8.212], [3.069, 10.335, 4.748], [10.204, 3.396, 0.509]], "O": [[9.126, 4.3, 6.026], [9.237, 4.404, 8.63], [7.209, 5.64, 7.496], [9.843, 6.572, 7.168], [7.68, 2.628, 9.964], [6.208, 0.985, 0.872], [2.56, 5.457, 9.54], [2.983, 5.212, 1.7], [3.766, 7.435, 0.129], [2.479, 5.492, 6.776], [0.21, 0.171, 5.315], [2.035, 0.148, 7.124], [8.473, 0.904, 6.209], [8.13, 5.055, 0.4], [8.499, 8.96, 5.239], [6.324, 3.696, 4.274], [5.186, 8.848, 5.458], [5.434, 10.122, 3.159], [5.785, 0.827, 5.38], [7.332, 1.516, 3.124], [1.175, 8.387, 5.791], [2.194, 1.961, 0.722], [2.235, 2.265, 8.722], [6.619, 10.31, 7.697], [5.978, 8.499, 9.567], [0.149, 2.079, 2.463], [5.685, 6.016, 5.458], [9.971, 8.032, 2.521], [6.626, 2.365, 7.426], [5.787, 5.926, 0.125], [1.123, 4.041, 3.345], [1.391, 7.169, 0.897], [1.665, 6.566, 3.431], [8.782, 3.681, 3.125], [5.852, 5.822, 2.879], [9.264, 8.368, 0.019], [4.185, 1.494, 7.369], [7.653, 6.917, 1.849], [10.181, 5.505, 2.031], [10.411, 0.624, 0.067], [3.322, 0.085, 9.702]], "Si": [[8.651, 8.195, 1.509], [6.225, 2.556, 0.299], [7.216, 3.132, 3.021], [8.848, 5.25, 7.283], [0.519, 1.907, 0.857], [8.831, 3.867, 10.085], [0.526, 6.833, 2.289], [2.699, 6.238, 0.468], [2.395, 5.091, 3.247], [2.544, 1.727, 7.216], [3.194, 4.209, 6.048], [2.8, 6.32, 8.133], [6.867, 0.982, 6.587], [5.124, 2.739, 7.95], [6.702, 0.26, 2.286], [5.616, 5.619, 7.086], [5.174, 7.135, 9.774], [4.714, 10.225, 4.674], [9.38, 9.946, 6.153], [6.803, 5.474, 1.331], [10.23, 3.851, 2.222], [5.324, 4.986, 4.183], [0.368, 7.879, 7.19], [1.713, 9.938, 5.591], [3.211, 1.701, 9.937]]}}, "structure_relaxed_by_dft": {"cubic_cell_side_angstrom": 10.489, "positions_angstrom": {"La": [[10.344, 2.671, 5.07], [6.915, 7.962, 4.098], [1.211, 9.262, 9.969], [8.028, 10.039, 9.622], [4.471, 9.411, 7.755]], "N": [[4.576, 6.659, 8.142], [4.851, 2.543, 9.687], [2.139, 2.881, 6.08], [6.438, 3.67, 1.588], [4.68, 4.131, 7.039], [9.874, 9.317, 7.662], [7.744, 9.521, 1.87], [3.622, 4.693, 4.395], [1.732, 7.676, 8.257], [3.101, 10.302, 4.783], [10.186, 3.382, 0.499]], "O": [[9.13, 4.332, 5.995], [9.261, 4.392, 8.589], [7.198, 5.63, 7.499], [9.812, 6.606, 7.145], [7.69, 2.641, 9.93], [6.223, 0.993, 0.867], [2.546, 5.44, 9.557], [2.982, 5.202, 1.718], [3.743, 7.437, 0.126], [2.446, 5.51, 6.784], [0.214, 0.192, 5.304], [1.995, 0.188, 7.131], [8.487, 0.946, 6.246], [8.114, 5.097, 0.329], [8.505, 9.005, 5.237], [6.333, 3.709, 4.263], [5.241, 8.836, 5.454], [5.479, 10.089, 3.164], [5.801, 0.83, 5.376], [7.33, 1.512, 3.123], [1.156, 8.414, 5.831], [2.189, 1.914, 0.721], [2.256, 2.287, 8.731], [6.623, 10.318, 7.693], [5.959, 8.496, 9.545], [0.144, 2.065, 2.441], [5.689, 6.011, 5.46], [9.963, 8.021, 2.524], [6.616, 2.383, 7.403], [5.768, 5.929, 0.132], [1.133, 4.015, 3.336], [1.387, 7.135, 0.935], [1.633, 6.542, 3.46], [8.788, 3.669, 3.128], [5.814, 5.837, 2.866], [9.274, 8.32, 0.008], [4.182, 1.5, 7.342], [7.659, 6.903, 1.855], [10.16, 5.477, 2.044], [10.396, 0.613, 0.049], [3.344, 0.08, 9.703]], "Si": [[8.656, 8.18, 1.498], [6.25, 2.552, 0.282], [7.222, 3.125, 3.013], [8.858, 5.259, 7.269], [0.508, 1.891, 0.839], [8.84, 3.889, 10.063], [0.501, 6.8, 2.317], [2.691, 6.219, 0.483], [2.384, 5.082, 3.262], [2.54, 1.739, 7.224], [3.174, 4.22, 6.069], [2.755, 6.321, 8.157], [6.868, 0.992, 6.586], [5.117, 2.727, 7.937], [6.721, 0.254, 2.269], [5.61, 5.617, 7.087], [5.154, 7.134, 9.773], [4.744, 10.203, 4.673], [9.381, 9.986, 6.156], [6.815, 5.481, 1.314], [10.226, 3.818, 2.21], [5.324, 4.994, 4.173], [0.341, 7.919, 7.223], [1.718, 9.952, 5.604], [3.211, 1.693, 9.934]]}}, "run_times": ["a learned potential's quench at 7 K/ps in LAMMPS, 4 melts to a run, 4 runs (400 to 403 atoms): 3,292 to 4,931 s each on 4 vCPUs (AMD EPYC, Intel Xeon).", "a learned potential's quench of 6 small cells in LAMMPS (82 atoms): 225 s on 4 vCPUs (AMD EPYC).", "r²SCAN relaxation, 6 runs (77 to 82 atoms): 25 to 45 s each on 16 vCPUs (AMD EPYC, Intel Xeon).", "r²SCAN single point, 6 runs (77 to 82 atoms): 5 to 6 s each on 16 vCPUs (AMD EPYC).", "HSE06 single point, 6 runs (77 to 82 atoms): 11 to 46 s each on 16 vCPUs (AMD EPYC, Intel Xeon)."]}